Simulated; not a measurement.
{"formula": "ScNb6Sn5", "space_group": "R-3m", "property": "Bader charges", "method": {"name": "r²SCAN, with Bader's analysis of the density", "program": "our DFT code", "known_error": "In our tests on over 100 crystals, our DFT code's and VASP's mean charges of an element differed by 0.01 e in the median, and by about 0.3 e at most, in perchlorates, where our DFT code's match a calculation with all the electrons."}, "notes": ["Sites are numbered by element in the order of the structure's list, and are given only where an element's atoms differ by 0.05 e or more.", "A Bader charge is not an oxidation state: in a salt it's usually smaller, and in an alloy it also counts how the atoms share the space.", "Our own script averages the atoms' charges, and gives any maximum of the density on a bond between two like atoms of a non-metal or metalloid to those atoms.", "Electrons between the atoms, as in an electride, count as an atom's unless the density has a maximum there.", "The values leave out spin–orbit coupling."], "values": {"mean_charges_e": {"Sc": 1.52, "Nb": 0.47, "Sn": -0.86}, "charges_of_unlike_sites_e": {"Sn1": -0.75, "Sn2": -1.14, "Sn3": -0.98, "Sn4": -0.48, "Sn5": -0.97}, "mean_basin_volumes_Å3": {"Sc": 13.2, "Nb": 17.4, "Sn": 25.9}}, "structure": {"cell": {"a": 5.787, "c": 51.2}, "sites": [["Sc", "6c", 0, 0, 0.0899], ["Nb", "18h", 0.1617, 0.8383, 0.4739], ["Nb", "18h", 0.1663, 0.8337, 0.2863], ["Sn", "6c", 0, 0, 0.0314], ["Sn", "6c", 0, 0, 0.1464], ["Sn", "6c", 0, 0, 0.2397], ["Sn", "6c", 0, 0, 0.3333], ["Sn", "6c", 0, 0, 0.4264]], "relaxed_in": "r²SCAN", "starting_structure": "a guess, made by putting other elements into another crystal's structure, and relaxing or resizing it with learned potentials"}, "ground_state": {"method": "r²SCAN", "program": "our DFT code", "energy_above_hull_meV_per_atom": 0, "magnetic_order": "none"}, "run_times": {"this_property": ["Our DFT code, r²SCAN single point with Bader charges (24 atoms, 196 k-points): 28 s on 16 vCPUs (Intel Xeon)."]}}